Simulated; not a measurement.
{"formula": "ScNb6Cl18", "space_group": "R-3", "property": "a calculation that gave no result", "of": {"calculation": "a fit to the energies of spin orders", "settings": {"transition": "Curie"}}, "method": {"name": "a fit to the energies of spin orders, for the crystal as relaxed in r²SCAN+rVV10", "program": "The DFT code for the ground state"}, "notes": ["The remaining notes are on the crystal's structure and ground state.", "r²SCAN+rVV10 can choose the wrong magnetic order, or give one to a crystal that really has none."], "caution": "The crystal's structure or ground state is in some doubt; see the notes after the results.", "structure": {"cell": {"a": 9.166, "c": 24.938}, "sites": [["Sc", "3a", 0, 0, 0], ["Nb", "18f", 0.0449, 0.204, 0.5483], ["Cl", "18f", 0.0311, 0.2375, 0.9425], ["Cl", "18f", 0.0491, 0.2447, 0.1678], ["Cl", "18f", 0.0514, 0.2363, 0.3884]], "relaxed_in": "r²SCAN+rVV10", "starting_structure": "a guess, made by putting other elements into another crystal's structure, and relaxing or resizing it with learned potentials"}, "ground_state": {"method": "r²SCAN+rVV10", "program": "dft", "energy_above_hull_meV_per_atom": 5, "magnetic_order": "ferromagnetic", "kind_of_order_is_decided_in_this_method": false}, "notes_on_the_results": {"notes": ["The calculation in r²SCAN+rVV10 gave no ordering temperature. The couplings were to be fitted to the energies of collinear orders. 13 runs were made, in cells of up to 50 atoms, of which 9 are left out, for moments that changed their sizes or directions. The k-meshes have 18 to 50 points. That leaves too few to fix the couplings, so there are no values. Spins that turn over or change size with their order don't follow a Heisenberg model.", "The remaining notes are on the crystal's structure and ground state.", "In r²SCAN+rVV10, a gap as narrow as this crystal's is often half the real one, or less."]}, "run_times": {"this_calculation": ["r²SCAN+rVV10 single point, 13 runs (spin-polarised): from 13 s (25 atoms, 50 k-points) to 95 s (50 atoms, 18 k-points) on 16 vCPUs (Intel Xeon), summing to 12 min."]}}